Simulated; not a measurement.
{"formula": "Cu2WTe4", "space_group": "P-42m", "property": "phonon spectrum", "method": {"name": "harmonic phonons by finite displacements in r²SCAN+rVV10", "program": "The DFT code for the forces and phonopy 4.13 for the interpolation, with our own scripts for the force constants and sums", "known_error": "In our tests of r²SCAN on insulators without moments, the highest optical frequency at Γ, without any longitudinal shift, was typically 1.3% from the measured one (91 crystals) and the entropy at 298 K 1.2% (62), with nine in ten within about 6 and 4%, but one soft polar mode was 30% too low."}, "notes": ["The force constants are from frozen waves at 6 distinct wavevectors, on a superlattice that is at least 11 Å across.", "The LO–TO splitting is from Born charges and ε∞ found by perturbation theory with r²SCAN.", "The optical frequencies at Γ are without the shift of the longitudinal modes.", "The sums over the modes are given whether or not the crystal survives to each temperature, and leave out anharmonicity and thermal expansion.", "An instability between the calculated wavevectors could be missed, as could a weak one to a uniform strain.", "The Debye temperature is that of a Debye spectrum with the same mean frequency, and can lie far from the usual one, which rests on the sound waves.", "The dispersion's lines are in the reciprocal axes of the conventional cell, and run from Γ up to the wave that doubles the primitive cell. A point with * is interpolated, which is least sure for the lowest branches, and can make a real mode imaginary. At ζ = 0 the longitudinal modes have their shift for that direction.", "The values leave out spin–orbit coupling.", "The remaining notes are on the crystal's structure and ground state.", "r²SCAN+rVV10 puts Cu's and Ag's filled d levels too high, so such a compound's gap is typically 0.6 to 1.1 eV too narrow, and can close."], "caution": "Some of these results are doubtful; see the notes after them.", "structure": {"cell": {"a": 5.734, "c": 6.03}, "sites": [["Cu", "2e", 0.5, 0, 0], ["W", "1a", 0, 0, 0], ["Te", "4n", 0.2499, 0.2499, 0.2611]], "relaxed_in": "r²SCAN+rVV10", "starting_structure": "a guess, made by putting other elements into another crystal's structure, and relaxing or resizing it with learned potentials"}, "values": {"has_imaginary_modes": false, "highest_frequency_cm-1": 249, "optical_frequencies_at_gamma_cm-1": [59, 59, 65, 72, 103, 104, 104, 138, 154, 154, 171, 179, 179, 184, 195, 241, 241, 248], "highest_longitudinal_frequency_at_gamma_cm-1": 249, "frequencies_at_zone_boundary_cm-1": {"Z": [21, 21, 38, 59, 59, 71, 75, 101, 101, 101, 135, 153, 153, 172, 179, 179, 184, 193, 240, 240, 248], "R": [30, 41, 46, 62, 68, 72, 77, 77, 106, 113, 120, 160, 161, 167, 170, 183, 184, 204, 237, 243, 245], "X": [31, 33, 44, 63, 66, 70, 72, 83, 103, 115, 122, 159, 162, 167, 170, 183, 183, 205, 238, 241, 244], "A": [38, 38, 38, 56, 69, 69, 73, 82, 86, 129, 129, 156, 159, 175, 180, 180, 183, 210, 241, 241, 247], "M": [39, 47, 47, 55, 70, 70, 76, 82, 82, 126, 126, 156, 158, 175, 179, 179, 183, 209, 239, 239, 245]}, "dispersion_cm-1": {"(ζ, 0, 0)": {"ζ = 0": [0, 0, 0, 59, 59, 65, 72, 103, 104, 105, 138, 154, 154, 171, 179, 179, 184, 195, 241, 244, 248], "ζ = 1/8*": [8, 13, 22, 57, 60, 65, 72, 100, 104, 108, 136, 154, 156, 170, 178, 180, 184, 197, 241, 243, 247], "ζ = 1/4*": [18, 23, 42, 52, 64, 65, 72, 95, 103, 111, 130, 155, 160, 167, 175, 181, 184, 200, 241, 241, 246], "ζ = 3/8*": [26, 31, 47, 59, 64, 67, 72, 88, 103, 114, 125, 157, 164, 164, 172, 182, 183, 203, 239, 241, 245], "ζ = 1/2": [31, 33, 44, 63, 66, 70, 72, 83, 103, 115, 122, 159, 162, 167, 170, 183, 183, 205, 238, 241, 244]}, "(ζ, ζ, 0)": {"ζ = 0": [0, 0, 0, 59, 59, 65, 72, 103, 104, 105, 138, 154, 154, 171, 179, 179, 184, 195, 241, 244, 248], "ζ = 1/8*": [14, 19, 30, 56, 61, 65, 72, 98, 103, 110, 134, 154, 158, 169, 178, 179, 184, 198, 241, 243, 247], "ζ = 1/4*": [29, 35, 51, 52, 61, 62, 75, 90, 99, 116, 127, 155, 164, 165, 178, 179, 184, 203, 240, 241, 245], "ζ = 3/8*": [41, 42, 49, 56, 63, 67, 79, 82, 90, 123, 126, 156, 159, 172, 178, 179, 184, 208, 239, 239, 245], "ζ = 1/2": [39, 47, 47, 55, 70, 70, 76, 82, 82, 126, 126, 156, 158, 175, 179, 179, 183, 209, 239, 239, 245]}, "(0, 0, ζ)": {"ζ = 0": [0, 0, 0, 59, 59, 65, 76, 103, 104, 104, 138, 154, 154, 171, 179, 179, 184, 195, 241, 241, 249], "ζ = 1/8*": [8, 8, 14, 59, 59, 66, 76, 103, 103, 103, 138, 153, 153, 171, 179, 179, 184, 195, 241, 241, 249], "ζ = 1/4*": [15, 15, 27, 59, 59, 68, 75, 102, 102, 102, 137, 153, 153, 171, 179, 179, 184, 194, 240, 240, 248], "ζ = 3/8*": [20, 20, 35, 59, 59, 70, 75, 101, 101, 101, 135, 153, 153, 171, 179, 179, 184, 193, 240, 240, 248], "ζ = 1/2": [21, 21, 38, 59, 59, 71, 75, 101, 101, 101, 135, 153, 153, 172, 179, 179, 184, 193, 240, 240, 248]}}, "density_of_states": {"bin_width_cm-1": 20, "percent_of_modes": [1, 8, 11, 14, 7, 6, 6, 6, 14, 9, 4, 4, 10]}, "mean_frequency_cm-1": 131, "mean_frequency_by_element_cm-1": {"Cu": 150, "W": 156, "Te": 116}, "debye_temperature_of_the_mean_frequency_K": 252, "widest_gap_cm-1": 27, "branch_groups": [{"branches": 11, "range_cm-1": [0, 138], "kinetic_energy_percent": {"Te": 75, "Cu": 13, "W": 12}}, {"branches": 6, "range_cm-1": [153, 184], "kinetic_energy_percent": {"Cu": 68, "Te": 27}}, {"branches": 1, "range_cm-1": [193, 210], "kinetic_energy_percent": {"Te": 76, "Cu": 24}}, {"branches": 3, "range_cm-1": [237, 249], "kinetic_energy_percent": {"Te": 47, "W": 44}}], "zero_point_energy_meV_per_atom": 24.4, "vibrational_free_energy_meV_per_atom": {"50 K": 23, "100 K": 16, "200 K": -10, "298 K": -47, "600 K": -206, "1000 K": -477}, "vibrational_entropy_J_per_K_mol_atoms": {"50 K": 7.5, "100 K": 17.5, "200 K": 32.0, "298 K": 41.3, "600 K": 58.4, "1000 K": 71.0}, "isochoric_heat_capacity_J_per_K_mol_atoms": {"50 K": 10.7, "100 K": 18.2, "200 K": 22.8, "298 K": 23.9, "600 K": 24.7, "1000 K": 24.8}, "isochoric_specific_heat_at_298_K_J_per_g_K": 0.204, "mean_on_site_force_constant_N_per_m": {"Cu": 94, "W": 340, "Te": 135}, "rms_displacement_along_one_axis_at_298_K_Å": {"Cu": 0.126, "W": 0.098, "Te": 0.123}, "rms_displacement_along_one_axis_at_0_K_Å": {"Cu": 0.049, "W": 0.032, "Te": 0.041}, "rms_displacement_by_axis_at_298_K_Å": {"Cu": {"c": 0.146, "perpendicular to c": 0.115}, "W": {"c": 0.11, "perpendicular to c": 0.091}, "Te": {"c": 0.13, "perpendicular to c": 0.119}}}, "ground_state": {"method": "r²SCAN+rVV10", "program": "dft", "energy_above_hull_meV_per_atom": 45, "magnetic_order": "none"}, "notes_on_the_results": {"notes": ["The zone's boundary is listed only where a wave doubles the cell. The softest mode there has 63% of its kinetic energy on Te, 21% on W and 16% on Cu, and moves the atoms mostly perpendicular to c.", "The displacements are rough, since they rest on long waves that slide layers, chains or molecules past one another.", "The remaining notes are on the crystal's structure and ground state.", "Another structure of this formula, one built by analogy with a form of Cu₂WSe₄, in space group I-42m, lies 10 meV per atom below the crystal."]}, "run_times": {"this_property": ["r²SCAN+rVV10 single point (7 atoms, 256 k-points): 21 s on 4 vCPUs (Intel Xeon).", "r²SCAN+rVV10 single point, 32 runs: from 10 s (7 atoms, 256 k-points) to 85 s (14 atoms, 128 k-points) on 16 vCPUs, summing to 17 min.", "r²SCAN DFPT permittivity and Born charges with their ground state (7 atoms, 108 k-points, further k-points of its own for the field's response): 32 s on 16 vCPUs (Intel Xeon).", "phonopy, phonon spectrum and thermal properties from given force constants (7 atoms): 2 s on 4 vCPUs (AMD EPYC).", "phonopy, phonon density of states from given force constants (7 atoms): 2 s on 4 vCPUs (AMD EPYC).", "phonopy, phonon dispersion from given force constants (7 atoms): 2 s on 4 vCPUs (AMD EPYC).", "Together these used 4.6 vCPU-hours."]}}